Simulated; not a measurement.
{"series": "The size of an interstitial O in crystals with a gap, at the charge 0", "what_changes": "the host", "about": "These values are gathered from the members' own records, and the series may have further members that aren't given here. A pair of members is compared in the methods that have both. The methods disagree on it if two put it in opposite orders, each by more than any stated margin, and it's otherwise too close to tell if one is within that margin. Signs are counted likewise. A percentage is null where the mean size is within the margin. Agreement between methods doesn't show that they're right.", "quantities": [{"quantity": "the relaxation volume, in Å³", "methods_and_checks": ["Plane-wave PAW DFT, from supercells' stresses, with each method on its own lattice. Against measurements, and as a share of their mean size, HSE06 missed the volumes of 12 dopants in Si, Ge, GaAs and diamond by 20% on average, the pressure shifts of 16 levels in Si, Ge, GaAs and InP by 19%, and the traceless dipoles of 6 defects in Si and diamond by 26%, with every clear sign right. Most of those levels' shifts are largely the band's own. No other host was checked, and so no oxide or nitride."], "members": [{"member": "4H-SiC", "HSE06": 9.8, "DD-r²SCAN": 9.8, "r²SCAN": 10.0}, {"member": "SiGe ordered as zinc blende", "HSE06": 13.1, "DD-r²SCAN": 12.9, "r²SCAN": 12.9}, {"member": "bixbyite In2O3", "HSE06": 8.2, "DD-r²SCAN": 7.8, "r²SCAN": 8.0}, {"member": "bixbyite Y2O3", "HSE06": 7.8, "DD-r²SCAN": 7.3, "r²SCAN": 7.4}, {"member": "crystalline InGaZnO4 with Ga and Zn ordered", "HSE06": 10.6, "DD-r²SCAN": 10.0, "r²SCAN": 10.1}, {"member": "diamond", "HSE06": 9.6, "DD-r²SCAN": 9.8, "r²SCAN": 10.0}, {"member": "germanium", "note": "This volume may depend on the supercell."}, {"member": "hexagonal La2O3", "HSE06": 14.6, "DD-r²SCAN": 14.4, "r²SCAN": 14.5}, {"member": "monoclinic HfO2", "HSE06": 3.2, "DD-r²SCAN": 3.1, "r²SCAN": 3.2}, {"member": "monoclinic ZrO2", "HSE06": 3.1, "DD-r²SCAN": 3.4, "r²SCAN": 3.7}, {"member": "polar Hf0.5Zr0.5O2 with its cations ordered", "HSE06": 6.5, "DD-r²SCAN": 6.1, "r²SCAN": 6.3}, {"member": "polar orthorhombic HfO2", "HSE06": 6.7, "DD-r²SCAN": 6.4, "r²SCAN": 6.7}, {"member": "rock-salt MgO", "DD-r²SCAN": 13.3, "r²SCAN": 13.9}, {"member": "rutile SnO2", "HSE06": 6.1, "DD-r²SCAN": 5.7, "r²SCAN": 5.9}, {"member": "silicon", "HSE06": 12.6, "DD-r²SCAN": 12.4, "r²SCAN": 12.4}, {"member": "wurtzite AlN", "HSE06": 9.3, "DD-r²SCAN": 9.2, "r²SCAN": 9.4}, {"member": "wurtzite GaN", "HSE06": 10.5, "DD-r²SCAN": 10.3, "r²SCAN": 10.6}, {"member": "wurtzite ZnO", "HSE06": 11.2, "DD-r²SCAN": 10.7, "r²SCAN": 10.8, "HSEsol": 10.6}, {"member": "zinc-blende GaAs", "HSE06": 13.5, "DD-r²SCAN": 13.2, "r²SCAN": 13.3}, {"member": "zinc-blende InP", "HSE06": 14.3}, {"member": "α-Al2O3", "HSE06": 7.7, "DD-r²SCAN": 7.5, "r²SCAN": 7.7}, {"member": "α-quartz", "note": "This volume may depend on the supercell."}, {"member": "β-Ga2O3", "HSE06": 8.7, "DD-r²SCAN": 8.4, "r²SCAN": 8.8}, {"member": "β-Si3N4", "HSE06": 2.6, "DD-r²SCAN": 2.4, "r²SCAN": 2.6}]}]}